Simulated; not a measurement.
{"series": "The (111) films of CoSi2 (fluorite) with both faces ending in Si that, as cut, lies 0.77 Å above the next layer, of Co, with H on the upper face", "what_changes": "the thickness", "about": "These values are gathered from the members' own records, and the series may have further members that aren't given here. A pair of members is compared in the methods that have both. The methods disagree on it if two put it in opposite orders, each by more than any stated margin, and it's otherwise too close to tell if one is within that margin. Signs are counted likewise. A percentage is null where the mean size is within the margin. Agreement between methods doesn't show that they're right.", "quantities": [{"quantity": "the ballistic conductance per area along [10-1], in 1/(fΩ m²)", "methods_and_checks": ["Plane-wave DFT in VASP, for perfect, free-standing cuts through the crystal, relaxed in r²SCAN, and scaled to each other method's lattice. The cover has one atom in each repeat of the bare film, or 8.2 per nm². It's perfectly ordered, so it changes the bands but scatters nothing. Its atoms lie 3.8 Å apart, in rows that are 3.3 Å apart and run at 60° to [10-1] and 30° to [1-21]. Sizes are nominal. The ballistic conductance counts the open channels at 300 K, and isn't a resistivity. It hasn't been checked against measurements."], "members": [{"member": "0.61 nm, of Co2HSi4", "r²SCAN": 0.554, "PBEsol": 0.552, "RPBE": 0.545}, {"member": "1.23 nm, of Co4HSi8", "r²SCAN": 0.713, "PBEsol": 0.722, "RPBE": 0.705}, {"member": "1.84 nm, of Co6HSi12", "r²SCAN": 0.682, "PBEsol": 0.682, "RPBE": 0.663}, {"member": "3.07 nm, of Co10HSi20", "r²SCAN": 0.693, "PBEsol": 0.701, "RPBE": 0.678}], "agreement": {"margin": 0.02, "all methods": {"on_each_member's_sign": {"agree": 4, "disagree": 0}, "on_each_pair's_order": {"agree": 4, "disagree": 0, "too_close_to_tell": 2}}, "PBEsol against r²SCAN": {"on_each_member's_sign": {"agree": 4, "disagree": 0}, "on_each_pair's_order": {"agree": 4, "disagree": 0, "too_close_to_tell": 2}, "mean_difference": 0.00375, "mean_absolute_difference_as_percent_of_the_mean_size": 0.7, "mean_absolute_difference_in_changes_between_members_as_percent_of_their_mean_size": 8.4}, "RPBE against r²SCAN": {"on_each_member's_sign": {"agree": 4, "disagree": 0}, "on_each_pair's_order": {"agree": 4, "disagree": 0, "too_close_to_tell": 2}, "mean_difference": -0.0127, "mean_absolute_difference_as_percent_of_the_mean_size": 1.9, "mean_absolute_difference_in_changes_between_members_as_percent_of_their_mean_size": 8.0}}}, {"quantity": "the ballistic conductance per area along [1-21], in 1/(fΩ m²)", "methods_and_checks": ["Plane-wave DFT in VASP, for perfect, free-standing cuts through the crystal, relaxed in r²SCAN, and scaled to each other method's lattice. The cover has one atom in each repeat of the bare film, or 8.2 per nm². It's perfectly ordered, so it changes the bands but scatters nothing. Its atoms lie 3.8 Å apart, in rows that are 3.3 Å apart and run at 60° to [10-1] and 30° to [1-21]. Sizes are nominal. The ballistic conductance counts the open channels at 300 K, and isn't a resistivity. It hasn't been checked against measurements."], "members": [{"member": "0.61 nm, of Co2HSi4", "r²SCAN": 0.526, "PBEsol": 0.527, "RPBE": 0.519}, {"member": "1.23 nm, of Co4HSi8", "r²SCAN": 0.72, "PBEsol": 0.729, "RPBE": 0.71}, {"member": "1.84 nm, of Co6HSi12", "r²SCAN": 0.685, "PBEsol": 0.684, "RPBE": 0.665}, {"member": "3.07 nm, of Co10HSi20", "r²SCAN": 0.69, "PBEsol": 0.704, "RPBE": 0.681}], "agreement": {"margin": 0.02, "all methods": {"on_each_member's_sign": {"agree": 4, "disagree": 0}, "on_each_pair's_order": {"agree": 5, "disagree": 0, "too_close_to_tell": 1}}, "PBEsol against r²SCAN": {"on_each_member's_sign": {"agree": 4, "disagree": 0}, "on_each_pair's_order": {"agree": 5, "disagree": 0, "too_close_to_tell": 1}, "mean_difference": 0.00575, "mean_absolute_difference_as_percent_of_the_mean_size": 1.0, "mean_absolute_difference_in_changes_between_members_as_percent_of_their_mean_size": 9.0}, "RPBE against r²SCAN": {"on_each_member's_sign": {"agree": 4, "disagree": 0}, "on_each_pair's_order": {"agree": 5, "disagree": 0, "too_close_to_tell": 1}, "mean_difference": -0.0115, "mean_absolute_difference_as_percent_of_the_mean_size": 1.8, "mean_absolute_difference_in_changes_between_members_as_percent_of_their_mean_size": 6.8}}}, {"quantity": "the adsorption energy over half a molecule, in eV", "methods_and_checks": ["Plane-wave DFT in VASP, for perfect, free-standing cuts through the crystal, relaxed in r²SCAN, and scaled to each other method's lattice. The cover has one atom in each repeat of the bare film, or 8.2 per nm². It's perfectly ordered, so it changes the bands but scatters nothing. Its atoms lie 3.8 Å apart, in rows that are 3.3 Å apart and run at 60° to [10-1] and 30° to [1-21]. Sizes are nominal. The ballistic conductance counts the open channels at 300 K, and isn't a resistivity. It hasn't been checked against measurements."], "members": [{"member": "0.61 nm, of Co2HSi4", "r²SCAN": -0.4, "PBEsol": -0.46, "RPBE": -0.18}, {"member": "1.23 nm, of Co4HSi8", "r²SCAN": -0.35, "PBEsol": -0.41, "RPBE": -0.13}, {"member": "1.84 nm, of Co6HSi12", "r²SCAN": -0.41, "PBEsol": -0.48, "RPBE": -0.2}, {"member": "3.07 nm, of Co10HSi20", "r²SCAN": -0.39, "PBEsol": -0.45, "RPBE": -0.17}], "agreement": {"margin": 0.03, "all methods": {"on_each_member's_sign": {"agree": 4, "disagree": 0}, "on_each_pair's_order": {"agree": 3, "disagree": 0, "too_close_to_tell": 3}}, "PBEsol against r²SCAN": {"on_each_member's_sign": {"agree": 4, "disagree": 0}, "on_each_pair's_order": {"agree": 3, "disagree": 0, "too_close_to_tell": 3}, "mean_difference": -0.0625, "mean_absolute_difference_as_percent_of_the_mean_size": 16.1, "mean_absolute_difference_in_changes_between_members_as_percent_of_their_mean_size": 15.8}, "RPBE against r²SCAN": {"on_each_member's_sign": {"agree": 4, "disagree": 0}, "on_each_pair's_order": {"agree": 3, "disagree": 0, "too_close_to_tell": 3}, "mean_difference": 0.217, "mean_absolute_difference_as_percent_of_the_mean_size": 56.1, "mean_absolute_difference_in_changes_between_members_as_percent_of_their_mean_size": 15.8}}}]}